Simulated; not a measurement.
{"material": "amorphous Si₆₇La₂₅Ti₈ oxide", "family": "silicate, aluminate and oxynitride glasses", "design": {"Al": 0, "Mg": 0, "Sr": 0, "La": 25, "Y": 0, "Sc": 0, "Ta": 0, "Ti": 8, "nitrogen": 0}, "nominal_atomic_percent": {"Si": 23.3, "La": 8.7, "Ti": 2.78, "O": 65.22}, "method": "One small cell of this glass, which a learned potential quenched from the melt. r²SCAN in the DFT code relaxed the atoms without spin, in a cell whose volume the potential had set, and HSE06 was run on the result. A gap lies between a cell's highest filled and lowest empty levels at Γ, so tail and defect states count. The formation energy is from the elements' crystals and O₂ and N₂ molecules, with no correction. The quench is many orders of magnitude faster than any real melt's, and the glass has no hydrogen or pores, so a deposited film may be denser or lighter. This composition may crystallise or unmix when it is really melted.", "check_against_measurements": "None of these values has been checked against measurements.", "atoms_in_the_cell": {"La": 6, "O": 53, "Si": 19, "Ti": 3}, "shows_crystalline_order": false, "formation_energy_ev_per_atom": -3.121, "r2scan_gap_ev": 3.839, "hse06_gap_ev": 5.176, "relaxation": {"converged": true, "steps": 8, "energy_change_ev": -0.167, "largest_force_left_ev_per_angstrom": 0.053}, "structure_from_the_learned_potential": {"cubic_cell_side_angstrom": 10.624, "positions_angstrom": {"La": [[0.801, 0.294, 0.16], [4.88, 5.35, 3.763], [5.887, 8.109, 6.534], [9.362, 5.474, 2.745], [7.251, 10.51, 10.293], [2.186, 7.316, 1.413]], "O": [[7.621, 2.958, 9.259], [9.419, 4.814, 9.845], [7.476, 1.569, 2.604], [4.455, 6.024, 1.575], [0.56, 10.379, 6.627], [6.408, 5.781, 5.481], [5.999, 2.842, 7.151], [6.768, 5.282, 10.25], [3.726, 8.929, 2.186], [3.89, 2.751, 5.49], [10.196, 6.738, 0.917], [2.041, 8.772, 5.031], [4.111, 7.216, 9.773], [2.741, 6.594, 3.614], [7.9, 6.848, 7.097], [6.412, 9.085, 1.582], [10.574, 10.097, 4.149], [9.295, 9.929, 9.153], [5.399, 3.257, 2.946], [1.454, 1.952, 1.576], [3.786, 4.489, 10.036], [6.986, 8.596, 8.875], [6.183, 1.574, 4.841], [4.042, 6.847, 6.283], [8.179, 3.621, 1.143], [0.189, 1.317, 8.614], [5.328, 0.706, 9.453], [1.671, 3.093, 4.035], [5.967, 8.761, 3.866], [2.288, 0.694, 4.884], [0.266, 7.478, 3.646], [8.157, 4.225, 6.984], [5.131, 0.525, 2.694], [7.094, 6.582, 2.67], [0.414, 9.225, 1.732], [2.189, 7.628, 7.998], [8.649, 8.704, 3.0], [4.116, 9.321, 8.233], [1.553, 2.52, 6.628], [10.008, 7.184, 8.932], [1.643, 3.23, 9.195], [9.024, 5.595, 4.932], [2.698, 5.069, 7.749], [8.663, 9.349, 6.764], [1.361, 5.709, 9.977], [0.853, 4.612, 2.113], [9.147, 1.128, 0.718], [4.778, 0.585, 6.801], [8.365, 1.536, 7.212], [9.897, 2.723, 2.847], [2.783, 1.001, 8.529], [2.266, 9.053, 10.212], [1.421, 6.358, 5.865]], "Si": [[7.971, 4.21, 10.236], [2.631, 6.465, 6.961], [4.258, 0.334, 8.338], [1.649, 7.262, 4.562], [7.913, 5.558, 6.072], [10.26, 8.929, 3.085], [3.129, 8.329, 9.089], [7.568, 2.879, 7.61], [7.144, 8.157, 2.788], [5.096, 9.552, 2.593], [1.545, 2.024, 8.15], [5.991, 1.813, 3.236], [10.368, 6.127, 10.075], [8.731, 2.203, 1.824], [5.216, 1.961, 6.055], [2.389, 4.636, 9.264], [0.923, 3.081, 2.564], [2.334, 2.273, 5.229], [1.208, 10.148, 5.19]], "Ti": [[4.973, 5.772, 10.557], [8.637, 8.21, 8.22], [9.606, 0.178, 7.524]]}}, "structure_relaxed_by_dft": {"cubic_cell_side_angstrom": 10.624, "positions_angstrom": {"La": [[0.856, 0.338, 0.227], [4.869, 5.352, 3.763], [5.846, 8.011, 6.565], [9.347, 5.463, 2.732], [7.274, 10.503, 10.278], [2.112, 7.294, 1.442]], "O": [[7.575, 2.978, 9.265], [9.357, 4.849, 9.855], [7.52, 1.556, 2.605], [4.42, 6.08, 1.559], [0.626, 10.446, 6.644], [6.396, 5.767, 5.478], [5.988, 2.814, 7.141], [6.722, 5.28, 10.309], [3.694, 8.963, 2.217], [3.918, 2.693, 5.466], [10.197, 6.755, 0.912], [2.032, 8.766, 5.067], [4.144, 7.193, 9.696], [2.747, 6.609, 3.629], [7.905, 6.86, 7.068], [6.394, 9.075, 1.578], [10.567, 10.086, 4.166], [9.3, 9.919, 9.12], [5.476, 3.275, 2.977], [1.48, 2.008, 1.606], [3.728, 4.501, 10.089], [6.983, 8.653, 8.777], [6.219, 1.538, 4.837], [3.993, 6.775, 6.255], [8.166, 3.61, 1.146], [0.223, 1.278, 8.646], [5.368, 0.68, 9.414], [1.714, 3.142, 4.051], [5.954, 8.774, 3.878], [2.272, 0.698, 4.816], [0.289, 7.489, 3.621], [8.132, 4.225, 6.983], [5.147, 0.553, 2.679], [7.059, 6.587, 2.715], [0.384, 9.244, 1.725], [2.166, 7.618, 7.991], [8.637, 8.696, 2.988], [4.097, 9.3, 8.231], [1.585, 2.508, 6.625], [9.982, 7.209, 8.921], [1.659, 3.182, 9.218], [9.015, 5.568, 4.921], [2.667, 5.051, 7.76], [8.807, 9.356, 6.718], [1.309, 5.69, 9.969], [0.913, 4.692, 2.153], [9.205, 1.135, 0.734], [4.803, 0.528, 6.769], [8.336, 1.516, 7.276], [9.914, 2.807, 2.834], [2.839, 1.002, 8.507], [2.26, 9.006, 10.235], [1.384, 6.34, 5.862]], "Si": [[7.928, 4.214, 10.258], [2.582, 6.445, 6.961], [4.294, 0.302, 8.312], [1.646, 7.266, 4.573], [7.913, 5.561, 6.058], [10.244, 8.937, 3.081], [3.113, 8.314, 9.09], [7.545, 2.882, 7.626], [7.116, 8.161, 2.799], [5.078, 9.563, 2.595], [1.572, 1.982, 8.145], [6.041, 1.815, 3.238], [10.326, 6.146, 10.064], [8.77, 2.217, 1.825], [5.235, 1.913, 6.042], [2.34, 4.621, 9.279], [0.958, 3.151, 2.58], [2.351, 2.261, 5.218], [1.211, 10.155, 5.193]], "Ti": [[4.932, 5.768, 10.564], [8.652, 8.253, 8.175], [9.632, 0.195, 7.515]]}}, "run_times": ["a learned potential's quench at 7 K/ps in LAMMPS, 4 melts to a run, 4 runs (397 to 402 atoms): 2,738 to 4,315 s each on 4 vCPUs (AMD EPYC).", "a learned potential's quench of 6 small cells in LAMMPS (83 atoms): 227 s on 4 vCPUs (AMD EPYC).", "r²SCAN relaxation, 6 runs (78 to 83 atoms): 73 to 128 s each on 16 vCPUs (AMD EPYC).", "r²SCAN single point, 6 runs (78 to 83 atoms): 6 to 31 s each on 16 vCPUs (AMD EPYC).", "HSE06 single point, 6 runs (78 to 83 atoms): 13 to 71 s each on 16 vCPUs (AMD EPYC, Intel Xeon)."]}